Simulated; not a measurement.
{"material": "P2₁/c La₂SiO₅(010) on R-3m Ba₂PCl(0001)", "family": "junctions of semiconductors and insulators", "design": {"substrate": "Ba2PCl", "film": "La2SiO5", "fit": 1}, "method": "One abrupt interface between two stoichiometric slabs in vacuum, at 0 K, with the film strained to the substrate. Indices are on the axes of each space group's standard setting. Each crystal was relaxed beforehand in r²SCAN+rVV10 in VASP. The learned potential PET-MAD ranked its faces and endings, and with D3 chose the arrangement, and but for magnetic metals and some other magnets set the film's thinning and inner displacements and each slab's far face, which DFT holds as they are. r²SCAN+rVV10 in our DFT code (PAW, 480 eV, dipole correction) relaxed up to 6 Å on each side of the interface, and the same atoms of each slab alone, for up to three pairs of endings. The values are those of the pair with the highest work of separation less the cost of its two cuts, which is the potential's less what the bare slabs gain in DFT. Band edges are those of the unstrained bulk crystals in HSE06, plus any spin–orbit shift from r²SCAN in VASP, lined up by the atoms' potentials in each slab's middle, and followed to the interface along any field there.", "check_against_measurements": {"summary": "The valence offsets were compared with published measurements on 103 pairs, whatever face was measured, and the conduction offsets on 40, many of them derived from measured gaps. They were 0.91 and 0.93 eV off (root mean square). Half of the valence offsets were within 0.38 eV, but 19 missed by over 1 eV, and the worst by 3.9 eV. Sorted afterwards, those with a face that is said to be made neutral by a partly filled plane, or with a warning of a field, did no better than predicting no change, and those with a gap of over 6 eV were about 1.2 eV off. The work and the dipole are unchecked. About a fifth of the library was added after this comparison: most of its magnets, ordered alloys and semimetals, every crystal of over 24 atoms, and those with Pr, Nd or a noble gas.", "properties": {"valence offset": {"bar": "missed, with a mean error in a change of 0.92 eV, against a bar of 0.35 and 1.76 for predicting no change", "least_change_taken_as_resolved": "0.95 eV"}, "conduction offset": {"bar": "missed, with a mean error in a change of 0.70 eV, against a bar of 0.35 and 1.42 for predicting no change", "least_change_taken_as_resolved": "0.95 eV"}}}, "known_limit": "Our DFT code often warns that a k-mesh, which is shifted off Γ, lacks the crystal's symmetry. For 107 bulk crystals with that warning, the HSE06 gaps were within 0.1 eV of VASP's. Its effect on the slabs is untested.", "warnings": ["Only those faces of La₂SiO₅ that have small cells were tried, so it may have one of lower energy.", "Nothing tests how far the two crystals would react in time, or whether this interface could be grown. Other faces, endings or oxygen contents can give very different values."], "caution": "Some of these results are doubtful; see the notes after them.", "substrate": {"formula": "Ba2PCl", "space_group": "R-3m", "lattice_lengths_A": [4.645, 4.645, 22.327], "face": "(0001)", "cells_in_the_ending": 2, "outer_planes_before_relaxing": "Cl, Ba₂ at 2.0 Å", "on_the_relaxed_bare_face": "each element's outermost atom lies at a depth of 0.0 Å for Cl, 1.7 Å for Ba and 3.4 Å for P", "hse06_gap_eV": 1.82, "r2scan_rvv10_gap_without_spin_orbit_coupling_eV": 1.33, "spin_orbit_coupling_included": true, "bare_ionisation_energy_eV": 4.37, "bare_electron_affinity_eV": 2.55}, "film": {"formula": "La2SiO5", "space_group": "P2_1/c", "lattice_lengths_A": [9.279, 7.502, 7.012], "face": "(010)", "cells_in_the_ending": 1, "outer_planes_before_relaxing": "O, La₂O₂ at 0.8 Å, SiO at 1.3 Å, O at 1.6 Å", "on_the_relaxed_bare_face": "each element's outermost atom lies at a depth of 0.0 Å for O, 0.9 Å for La and 1.2 Å for Si", "note": "The lattice lengths are the unstrained crystal's, and the bare levels the strained film's.", "hse06_gap_eV": 6.24, "r2scan_rvv10_gap_without_spin_orbit_coupling_eV": 5.07, "spin_orbit_coupling_included": true, "bare_ionisation_energy_eV": 6.91, "bare_electron_affinity_eV": 0.67}, "fit": "3 cells of La₂SiO₅(010) on 10 of Ba₂PCl(0001), with [100] along [11-20], in 186.8 Å² and 360 atoms; the film is strained by +1.2% and −0.2% in the plane and −0.6% along its normal", "values": {"valence_offset_eV": -3.17, "conduction_offset_eV": 1.26, "work_of_separation_J_per_m2": 0.61, "shortest_distance_across_A": 2.68, "interface_dipole_eV": -0.63, "alignment": "straddling (type I), with the lower conduction edge in Ba₂PCl and the higher valence edge in Ba₂PCl"}, "standard_errors": {}, "definitions": {"valence_offset_eV": "The film's valence edge less the substrate's.", "conduction_offset_eV": "The film's conduction edge less the substrate's.", "work_of_separation_J_per_m2": "The energy to part the interface into two relaxed slabs, with the film still strained.", "shortest_distance_across_A": "The shortest distance between an atom of the substrate and one of the film.", "interface_dipole_eV": "How far joining raises the film's levels against the substrate's, from where a common vacuum level puts them."}, "search": ["the learned potential PET-MAD, with D3's dispersion, relaxed 32 placings, and has a work of separation of 0.62 J/m² for this one", "Ba₂PCl(0001) is made neutral by a partly filled outer plane, and ends, before relaxing and in 2 cells of its face, in Cl, Ba₂ at 2.0 Å", "La₂SiO₅ ends, before relaxing and in one cell of its face, in O, La₂O₂ at 0.8 Å, SiO at 1.3 Å, O at 1.6 Å"], "other_endings": [], "bonding": "shortest distance across 2.68 Å (O–Ba, the film's atom first); contacts within 1.17 times their covalent radii and 0.7 Å of both atoms' shortest: O–Ba 3.2 per nm² at 2.68–3.27 Å, La–Cl 4.3 per nm² at 2.86–3.61 Å, Si–Ba 0.5 per nm² at 3.37 Å, La–Ba 0.5 per nm² at 4.15 Å", "structure": {"cell_A": [[-4.645, 8.045, 0.0], [-16.256, -12.067, 0.0], [0.0, 0.0, 56.0]], "symbols": "Cl Ba Ba P P Ba Ba Cl Cl Ba Ba P P Ba Ba Cl Cl Ba Ba P P Ba Ba Cl Cl Ba Ba P P Ba Ba Cl Cl Ba Ba P P Ba Ba Cl Cl Ba Ba P P Ba Ba Cl Cl Ba Ba P P Ba Ba Cl Cl Ba Ba P P Ba Ba Cl Cl Ba Ba P P Ba Ba Cl Cl Ba Ba P P Ba Ba Cl Cl Ba Ba P P Ba Ba Cl Cl Ba Ba P P Ba Ba Cl Cl Ba Ba P P Ba Ba Cl Cl Ba Ba P P Ba Ba Cl Cl Ba Ba P P Ba Ba Cl O La O O La Si O O O O Si La O O La O O La O O La Si O O O O Si La O O La O O La O O La Si O O O O Si La O O La O O La O O La Si O O O O Si La O O La O O La O O La Si O O O O Si La O O La O O La O O La Si O O O O Si La O O La O O La O O La Si O O O O Si La O O La O O La O O La Si O O O O Si La O O La O O La O O La Si O O O O Si La O O La O O La O O La Si O O O O Si La O O La O O La O O La Si O O O O Si La O O La O O La O O La Si O O O O Si La O O La O O La O O La Si O O O O Si La O O La O O La O O La Si O O O O Si La O O La O O La O O La Si O O O O Si La O O La O", "substrate_atoms": 120, "positions_from_the_learned_potential_A": [[-16.19, -6.74, 7.53], [-16.14, -4.09, 9.24], [-11.72, -3.96, 9.4], [-18.59, -5.36, 10.96], [-13.93, -5.37, 11.07], [-18.54, -2.71, 12.67], [-16.3, -6.68, 12.7], [-13.93, -8.04, 14.77], [-16.26, -4.02, 14.77], [-13.93, -5.36, 16.81], [-16.26, -1.34, 16.81], [-16.26, -6.7, 18.49], [-18.58, -2.68, 18.49], [-16.26, -4.02, 20.18], [-20.9, -4.02, 20.18], [-18.58, -5.36, 22.22], [-13.93, -5.36, 22.22], [-18.66, -2.68, 24.54], [-13.9, -2.72, 24.3], [-13.94, -8.02, 26.13], [-16.25, -4.04, 26.0], [-13.73, -5.3, 27.67], [-18.52, -5.31, 28.02], [-15.71, -4.84, 29.95], [-13.87, -2.72, 7.53], [-13.82, -0.07, 9.24], [-9.39, 0.06, 9.4], [-16.27, -1.34, 10.96], [-11.61, -1.35, 11.07], [-11.57, -6.73, 12.67], [-13.98, -2.66, 12.7], [-11.61, -4.02, 14.77], [-13.93, 0.0, 14.77], [-11.61, -1.34, 16.81], [-9.29, -5.36, 16.81], [-13.93, -2.68, 18.49], [-11.61, -6.7, 18.49], [-13.93, 0.0, 20.18], [-13.93, -8.04, 20.18], [-16.26, -1.34, 22.22], [-11.61, -1.34, 22.22], [-11.58, -6.74, 24.28], [-11.59, 1.21, 24.32], [-11.54, -4.03, 25.96], [-13.96, -0.08, 25.8], [-11.43, -1.5, 27.91], [-16.24, -1.4, 27.59], [-13.9, -0.19, 29.27], [-11.54, 1.3, 7.53], [-6.85, -4.09, 9.24], [-7.07, 4.08, 9.4], [-9.3, -5.36, 10.96], [-9.28, 2.68, 11.07], [-9.25, -2.71, 12.67], [-11.66, 1.36, 12.7], [-9.29, 0.0, 14.77], [-6.97, -4.02, 14.77], [-9.29, 2.68, 16.81], [-6.97, -1.34, 16.81], [-11.61, 1.34, 18.49], [-9.29, -2.68, 18.49], [-6.97, -4.02, 20.18], [-11.61, -4.02, 20.18], [-9.29, -5.36, 22.22], [-9.29, 2.68, 22.22], [-9.26, -2.73, 24.3], [-4.7, -2.68, 24.17], [-9.28, -0.08, 26.03], [-6.93, -4.14, 25.86], [-9.16, 2.74, 27.62], [-9.32, -5.5, 27.66], [-8.82, -3.08, 29.52], [-2.25, 1.3, 7.53], [-18.47, -8.11, 9.24], [-14.04, -7.99, 9.4], [-4.66, 2.68, 10.96], [-16.25, -9.39, 11.07], [-4.6, 5.33, 12.67], [-2.37, 1.36, 12.7], [-16.26, -12.07, 14.77], [-18.58, -8.04, 14.77], [-16.26, -9.39, 16.81], [-18.58, -5.36, 16.81], [-2.32, 1.34, 18.49], [-4.64, 5.36, 18.49], [-18.58, -8.04, 20.18], [-6.97, 4.02, 20.18], [-4.64, 2.68, 22.22], [-16.26, -9.39, 22.22], [-4.61, 5.55, 24.45], [-16.25, -6.67, 24.38], [-0.12, 0.17, 26.56], [-18.6, -7.92, 26.07], [-16.36, -9.03, 27.97], [-4.81, 2.76, 27.58], [-5.73, 5.3, 29.84], [-4.58, -2.72, 7.53], [-4.53, -0.07, 9.24], [-0.1, 0.06, 9.4], [-6.98, -1.34, 10.96], [-2.32, -1.35, 11.07], [-6.92, 1.31, 12.67], [-4.69, -2.66, 12.7], [-6.97, 4.02, 14.77], [-4.64, 0.0, 14.77], [-2.32, -1.34, 16.81], [-4.64, 2.68, 16.81], [-4.64, -2.68, 18.49], [-6.97, 1.34, 18.49], [-4.64, 0.0, 20.18], [-9.29, 0.0, 20.18], [-6.97, -1.34, 22.22], [-2.32, -1.34, 22.22], [-7.04, 1.34, 24.25], [-2.3, 1.46, 24.43], [-6.98, 4.11, 25.83], [-4.68, 0.06, 25.8], [-2.6, -1.38, 27.59], [-6.88, -1.48, 27.49], [-6.88, 1.15, 29.07], [-9.34, -6.34, 48.47], [-8.5, -4.41, 47.42], [-6.41, 0.45, 47.7], [-8.86, -2.11, 47.69], [-11.11, -1.71, 47.64], [-13.87, 0.61, 47.32], [-10.8, -4.03, 47.22], [-6.15, -4.01, 46.9], [-12.79, 1.3, 46.27], [-8.22, 1.67, 46.33], [-5.01, -3.1, 46.18], [-7.89, -0.78, 46.02], [-10.39, -0.45, 45.9], [-12.49, -2.91, 45.78], [-10.57, 2.0, 45.5], [-9.15, 4.13, 44.87], [-8.06, -4.55, 44.87], [-9.47, -6.72, 44.13], [-8.9, -2.15, 44.01], [-6.87, 0.29, 43.97], [-11.45, -1.53, 43.96], [-8.44, -3.66, 43.59], [-11.78, 0.95, 43.53], [-9.45, 2.0, 43.27], [-9.56, -4.49, 42.73], [-7.22, -3.43, 42.49], [-10.6, 1.22, 42.43], [-7.6, -0.98, 42.08], [-12.15, -2.76, 42.07], [-10.12, -0.3, 42.03], [-9.52, 4.22, 41.87], [-11.01, 2.11, 41.15], [-9.85, -6.61, 41.15], [-8.36, -4.5, 40.43], [-6.63, 0.37, 40.27], [-8.67, -2.09, 40.22], [-11.09, -1.65, 40.21], [-14.09, 0.55, 39.87], [-10.71, -4.1, 39.81], [-6.08, -3.82, 39.56], [-12.94, 1.34, 39.0], [-8.31, 1.62, 38.76], [-4.94, -3.02, 38.7], [-7.94, -0.83, 38.35], [-10.35, -0.39, 38.34], [-12.39, -2.85, 38.3], [-10.66, 2.02, 38.14], [-9.17, 4.13, 37.42], [-8.01, -4.59, 37.42], [-9.5, -6.7, 36.7], [-8.9, -2.18, 36.54], [-6.87, 0.28, 36.49], [-11.42, -1.5, 36.48], [-8.42, -3.7, 36.14], [-11.8, 0.95, 36.08], [-9.46, 2.01, 35.84], [-9.62, -4.41, 35.3], [-7.23, -3.44, 35.05], [-10.59, 1.19, 34.99], [-7.58, -0.97, 34.66], [-12.16, -2.8, 34.58], [-10.14, -0.31, 34.54], [-9.52, 4.24, 34.45], [-10.97, 2.1, 33.72], [-9.63, -6.66, 34.01], [-8.46, -4.45, 33.08], [-6.49, 0.33, 32.86], [-8.7, -2.06, 32.79], [-11.08, -1.76, 32.57], [-13.97, 0.59, 32.64], [-10.8, -4.25, 32.22], [-6.26, -3.77, 32.22], [-12.98, 1.53, 31.76], [-8.35, 1.58, 31.76], [-5.15, -3.13, 31.18], [-7.91, -0.75, 31.06], [-10.24, -0.34, 30.84], [-12.47, -2.96, 30.68], [-10.59, 1.87, 31.31], [-9.67, 3.8, 30.02], [-7.01, 3.05, 48.47], [-6.18, 4.98, 47.42], [-15.7, -10.28, 47.7], [-1.89, -0.77, 47.69], [-4.15, -0.37, 47.64], [-6.9, 1.95, 47.32], [-3.83, -2.69, 47.22], [-3.83, 5.38, 46.9], [-5.82, 2.64, 46.27], [-17.51, -9.05, 46.33], [-18.94, -5.78, 46.18], [-0.93, 0.56, 46.02], [-3.42, 0.89, 45.9], [-5.52, -1.57, 45.78], [-3.6, 3.34, 45.5], [-18.44, -6.59, 44.87], [-5.74, 4.83, 44.87], [-7.15, 2.66, 44.13], [-1.93, -0.81, 44.01], [-16.16, -10.44, 43.97], [-4.48, -0.19, 43.96], [-6.12, 5.73, 43.59], [-4.81, 2.29, 43.53], [-2.48, 3.34, 43.27], [-7.24, 4.9, 42.73], [-4.9, 5.96, 42.49], [-3.64, 2.56, 42.43], [-0.63, 0.36, 42.08], [-5.19, -1.42, 42.07], [-3.15, 1.04, 42.03], [-18.81, -6.51, 41.87], [-4.04, 3.45, 41.15], [-7.53, 2.78, 41.15], [-6.04, 4.89, 40.43], [-15.92, -10.35, 40.27], [-1.7, -0.75, 40.22], [-4.12, -0.31, 40.21], [-7.12, 1.89, 39.87], [-3.74, -2.76, 39.81], [-3.76, 5.57, 39.56], [-5.98, 2.68, 39.0], [-17.6, -9.11, 38.76], [-18.87, -5.71, 38.7], [-0.97, 0.51, 38.35], [-3.38, 0.95, 38.34], [-5.42, -1.51, 38.3], [-3.69, 3.36, 38.14], [-18.46, -6.6, 37.42], [-5.69, 4.8, 37.42], [-7.18, 2.69, 36.7], [-1.94, -0.84, 36.54], [-16.16, -10.44, 36.49], [-4.45, -0.16, 36.48], [-6.1, 5.69, 36.14], [-4.83, 2.29, 36.08], [-2.49, 3.35, 35.84], [-7.26, 4.94, 35.28], [-4.91, 5.99, 35.04], [-3.64, 2.55, 34.99], [-0.65, 0.41, 34.58], [-5.16, -1.46, 34.59], [-3.17, 1.08, 34.47], [-18.88, -6.44, 34.48], [-4.04, 3.53, 33.78], [-7.34, 2.73, 33.91], [-6.1, 4.84, 33.02], [-15.9, -10.43, 32.61], [-1.7, -0.8, 32.74], [-4.15, -0.42, 32.54], [-6.97, 1.89, 32.58], [-8.5, 5.15, 32.2], [-3.82, 5.66, 32.29], [-5.77, 2.68, 31.81], [-17.1, -9.5, 30.57], [-18.91, -5.81, 31.32], [-0.86, 0.15, 30.85], [-3.08, 0.92, 30.92], [-5.58, -1.63, 30.71], [-3.24, 3.17, 31.47], [-18.57, -6.94, 30.23], [-16.3, -7.68, 48.47], [-15.47, -5.75, 47.42], [-13.38, -0.9, 47.7], [-15.83, -3.45, 47.69], [-18.08, -3.05, 47.64], [-16.19, -8.78, 47.32], [-17.77, -5.37, 47.22], [-13.12, -5.35, 46.9], [-15.11, -8.09, 46.27], [-10.55, -7.71, 46.33], [-11.98, -4.44, 46.18], [-14.86, -2.12, 46.02], [-17.36, -1.79, 45.9], [-19.45, -4.25, 45.78], [-12.89, -7.38, 45.5], [-11.47, -5.25, 44.87], [-15.03, -5.9, 44.87], [-16.44, -8.06, 44.13], [-15.87, -3.5, 44.01], [-13.83, -1.06, 43.97], [-18.42, -2.87, 43.96], [-15.41, -5.0, 43.59], [-14.1, -8.44, 43.53], [-11.77, -7.39, 43.27], [-16.53, -5.83, 42.73], [-14.19, -4.77, 42.49], [-12.92, -8.17, 42.43], [-14.57, -2.32, 42.08], [-19.12, -4.1, 42.07], [-17.08, -1.64, 42.03], [-11.84, -5.17, 41.87], [-13.33, -7.28, 41.15], [-16.81, -7.95, 41.15], [-15.33, -5.84, 40.43], [-13.6, -0.97, 40.27], [-15.64, -3.43, 40.22], [-18.05, -2.99, 40.21], [-16.41, -8.84, 39.87], [-17.67, -5.44, 39.81], [-13.05, -5.16, 39.56], [-15.27, -8.05, 39.0], [-10.64, -7.77, 38.76], [-11.9, -4.37, 38.7], [-14.9, -2.17, 38.35], [-17.32, -1.73, 38.34], [-19.35, -4.19, 38.3], [-12.98, -7.37, 38.14], [-11.5, -5.26, 37.42], [-14.98, -5.93, 37.42], [-16.47, -8.04, 36.7], [-15.87, -3.52, 36.54], [-13.83, -1.06, 36.49], [-18.39, -2.84, 36.48], [-15.39, -5.04, 36.14], [-14.12, -8.44, 36.08], [-11.78, -7.38, 35.84], [-16.49, -5.91, 35.25], [-14.22, -4.75, 35.03], [-12.92, -8.18, 34.98], [-14.54, -2.27, 34.66], [-19.13, -4.05, 34.55], [-17.12, -1.63, 34.52], [-11.87, -5.13, 34.47], [-13.32, -7.25, 33.72], [-17.51, -8.3, 32.91], [-15.4, -5.76, 32.96], [-13.35, -0.93, 32.86], [-15.69, -3.38, 32.83], [-18.09, -3.01, 32.54], [-16.38, -8.98, 31.95], [-17.73, -5.42, 32.42], [-13.21, -5.06, 32.2], [-15.14, -7.97, 31.66], [-10.73, -7.89, 31.96], [-12.07, -4.45, 31.16], [-14.8, -2.18, 31.1], [-17.05, -1.67, 30.68], [-19.33, -4.37, 30.67], [-12.81, -7.51, 31.25], [-11.97, -5.56, 29.98]], "relaxed_positions_A": [[-16.19, -6.74, 7.53], [-16.14, -4.09, 9.24], [-11.72, -3.96, 9.4], [-18.59, -5.36, 10.96], [-13.93, -5.37, 11.07], [-18.54, -2.71, 12.67], [-16.3, -6.68, 12.7], [-13.93, -8.04, 14.77], [-16.26, -4.02, 14.77], [-13.93, -5.36, 16.81], [-16.26, -1.34, 16.81], [-16.26, -6.7, 18.49], [-18.58, -2.68, 18.49], [-16.26, -4.02, 20.18], [-20.9, -4.02, 20.18], [-18.58, -5.36, 22.22], [-13.93, -5.36, 22.22], [-18.66, -2.67, 24.48], [-13.89, -2.71, 24.23], [-13.93, -8.01, 26.16], [-16.26, -4.03, 25.95], [-13.71, -5.26, 27.64], [-18.52, -5.31, 27.97], [-15.71, -4.83, 29.92], [-13.87, -2.72, 7.53], [-13.82, -0.07, 9.24], [-9.39, 0.06, 9.4], [-16.27, -1.34, 10.96], [-11.61, -1.35, 11.07], [-11.57, -6.73, 12.67], [-13.98, -2.66, 12.7], [-11.61, -4.02, 14.77], [-13.93, 0.0, 14.77], [-11.61, -1.34, 16.81], [-9.29, -5.36, 16.81], [-13.93, -2.68, 18.49], [-11.61, -6.7, 18.49], [-13.93, 0.0, 20.18], [-13.93, -8.04, 20.18], [-16.26, -1.34, 22.22], [-11.61, -1.34, 22.22], [-11.58, -6.73, 24.22], [-11.59, 1.21, 24.28], [-11.53, -4.02, 25.91], [-13.96, -0.07, 25.76], [-11.4, -1.51, 27.89], [-16.22, -1.4, 27.56], [-13.82, -0.17, 29.24], [-11.54, 1.3, 7.53], [-6.85, -4.09, 9.24], [-7.07, 4.08, 9.4], [-9.3, -5.36, 10.96], [-9.28, 2.68, 11.07], [-9.25, -2.71, 12.67], [-11.66, 1.36, 12.7], [-9.29, 0.0, 14.77], [-6.97, -4.02, 14.77], [-9.29, 2.68, 16.81], [-6.97, -1.34, 16.81], [-11.61, 1.34, 18.49], [-9.29, -2.68, 18.49], [-6.97, -4.02, 20.18], [-11.61, -4.02, 20.18], [-9.29, -5.36, 22.22], [-9.29, 2.68, 22.22], [-9.25, -2.72, 24.24], [-4.68, -2.7, 24.11], [-9.26, -0.09, 26.02], [-6.92, -4.13, 25.84], [-9.16, 2.73, 27.58], [-9.35, -5.51, 27.63], [-8.81, -3.11, 29.53], [-2.25, 1.3, 7.53], [-18.47, -8.11, 9.24], [-14.04, -7.99, 9.4], [-4.66, 2.68, 10.96], [-16.25, -9.39, 11.07], [-4.6, 5.33, 12.67], [-2.37, 1.36, 12.7], [-16.26, -12.07, 14.77], [-18.58, -8.04, 14.77], [-16.26, -9.39, 16.81], [-18.58, -5.36, 16.81], [-2.32, 1.34, 18.49], [-4.64, 5.36, 18.49], [-18.58, -8.04, 20.18], [-6.97, 4.02, 20.18], [-4.64, 2.68, 22.22], [-16.26, -9.39, 22.22], [-4.62, 5.54, 24.37], [-16.24, -6.66, 24.34], [-0.1, 0.17, 26.43], [-18.61, -7.93, 26.03], [-16.38, -9.05, 27.92], [-4.77, 2.75, 27.56], [-5.73, 5.32, 29.83], [-4.58, -2.72, 7.53], [-4.53, -0.07, 9.24], [-0.1, 0.06, 9.4], [-6.98, -1.34, 10.96], [-2.32, -1.35, 11.07], [-6.92, 1.31, 12.67], [-4.69, -2.66, 12.7], [-6.97, 4.02, 14.77], [-4.64, 0.0, 14.77], [-2.32, -1.34, 16.81], [-4.64, 2.68, 16.81], [-4.64, -2.68, 18.49], [-6.97, 1.34, 18.49], [-4.64, 0.0, 20.18], [-9.29, 0.0, 20.18], [-6.97, -1.34, 22.22], [-2.32, -1.34, 22.22], [-7.02, 1.33, 24.2], [-2.3, 1.45, 24.35], [-6.96, 4.09, 25.8], [-4.67, 0.05, 25.77], [-2.58, -1.39, 27.53], [-6.84, -1.51, 27.49], [-6.88, 1.16, 29.04], [-9.34, -6.34, 48.45], [-8.5, -4.41, 47.39], [-6.41, 0.45, 47.67], [-8.86, -2.11, 47.66], [-11.12, -1.71, 47.61], [-13.87, 0.61, 47.3], [-10.8, -4.03, 47.2], [-6.15, -4.01, 46.87], [-12.79, 1.3, 46.24], [-8.23, 1.67, 46.3], [-5.01, -3.1, 46.15], [-7.9, -0.78, 46.0], [-10.39, -0.45, 45.87], [-12.49, -2.91, 45.75], [-10.57, 2.0, 45.48], [-9.15, 4.13, 44.84], [-8.06, -4.55, 44.84], [-9.47, -6.72, 44.1], [-8.9, -2.15, 43.98], [-6.87, 0.29, 43.95], [-11.45, -1.53, 43.93], [-8.44, -3.66, 43.56], [-11.78, 0.95, 43.5], [-9.45, 2.0, 43.25], [-9.57, -4.49, 42.71], [-7.23, -3.43, 42.46], [-10.6, 1.22, 42.4], [-7.6, -0.98, 42.06], [-12.16, -2.76, 42.05], [-10.12, -0.3, 42.0], [-9.52, 4.22, 41.85], [-11.01, 2.11, 41.13], [-9.85, -6.61, 41.12], [-8.36, -4.5, 40.4], [-6.64, 0.37, 40.25], [-8.67, -2.09, 40.2], [-11.09, -1.65, 40.19], [-14.09, 0.55, 39.84], [-10.71, -4.1, 39.78], [-6.08, -3.82, 39.54], [-12.94, 1.34, 38.98], [-8.32, 1.62, 38.73], [-4.94, -3.02, 38.67], [-7.94, -0.83, 38.33], [-10.35, -0.39, 38.32], [-12.39, -2.85, 38.27], [-10.66, 2.02, 38.12], [-9.18, 4.13, 37.4], [-8.02, -4.59, 37.39], [-9.5, -6.7, 36.67], [-8.91, -2.18, 36.52], [-6.87, 0.28, 36.47], [-11.42, -1.5, 36.46], [-8.42, -3.7, 36.11], [-11.8, 0.95, 36.05], [-9.46, 2.01, 35.81], [-9.62, -4.42, 35.28], [-7.23, -3.44, 35.02], [-10.59, 1.19, 34.96], [-7.59, -0.97, 34.62], [-12.16, -2.8, 34.58], [-10.14, -0.32, 34.51], [-9.53, 4.23, 34.4], [-10.96, 2.1, 33.68], [-9.65, -6.66, 33.99], [-8.46, -4.46, 33.05], [-6.5, 0.34, 32.84], [-8.7, -2.05, 32.76], [-11.09, -1.76, 32.54], [-13.98, 0.59, 32.61], [-10.8, -4.24, 32.2], [-6.25, -3.78, 32.2], [-12.98, 1.54, 31.74], [-8.36, 1.58, 31.72], [-5.16, -3.13, 31.15], [-7.92, -0.74, 31.01], [-10.25, -0.35, 30.83], [-12.48, -2.95, 30.66], [-10.59, 1.87, 31.24], [-9.67, 3.82, 29.98], [-7.02, 3.05, 48.45], [-6.18, 4.98, 47.39], [-15.7, -10.28, 47.67], [-1.89, -0.77, 47.66], [-4.15, -0.37, 47.61], [-6.9, 1.95, 47.3], [-3.83, -2.69, 47.2], [-3.83, 5.38, 46.87], [-5.83, 2.64, 46.24], [-17.51, -9.05, 46.3], [-18.95, -5.78, 46.15], [-0.93, 0.56, 46.0], [-3.43, 0.89, 45.87], [-5.52, -1.57, 45.75], [-3.61, 3.34, 45.48], [-18.44, -6.59, 44.84], [-5.74, 4.83, 44.84], [-7.15, 2.66, 44.1], [-1.94, -0.81, 43.98], [-16.16, -10.44, 43.95], [-4.48, -0.19, 43.93], [-6.12, 5.73, 43.56], [-4.82, 2.29, 43.5], [-2.48, 3.34, 43.25], [-7.24, 4.9, 42.71], [-4.9, 5.96, 42.46], [-3.64, 2.56, 42.4], [-0.64, 0.36, 42.06], [-5.19, -1.42, 42.05], [-3.15, 1.04, 42.0], [-18.81, -6.51, 41.85], [-4.04, 3.45, 41.13], [-7.53, 2.78, 41.12], [-6.04, 4.89, 40.4], [-15.93, -10.35, 40.25], [-1.71, -0.75, 40.2], [-4.12, -0.31, 40.19], [-7.12, 1.89, 39.84], [-3.74, -2.76, 39.78], [-3.76, 5.57, 39.54], [-5.98, 2.68, 38.98], [-17.61, -9.11, 38.73], [-18.87, -5.71, 38.67], [-0.97, 0.51, 38.33], [-3.39, 0.95, 38.32], [-5.42, -1.51, 38.27], [-3.7, 3.36, 38.12], [-18.47, -6.6, 37.4], [-5.69, 4.8, 37.39], [-7.18, 2.69, 36.67], [-1.94, -0.84, 36.52], [-16.16, -10.44, 36.47], [-4.46, -0.16, 36.46], [-6.1, 5.69, 36.11], [-4.83, 2.29, 36.05], [-2.49, 3.35, 35.81], [-7.26, 4.93, 35.26], [-4.91, 5.99, 35.02], [-3.64, 2.55, 34.96], [-0.65, 0.4, 34.55], [-5.16, -1.45, 34.58], [-3.18, 1.07, 34.44], [-18.88, -6.46, 34.43], [-4.04, 3.53, 33.75], [-7.36, 2.73, 33.89], [-6.1, 4.84, 32.99], [-15.91, -10.4, 32.61], [-1.71, -0.79, 32.71], [-4.16, -0.41, 32.51], [-6.98, 1.9, 32.55], [-8.5, 5.16, 32.17], [-3.82, 5.66, 32.27], [-5.79, 2.7, 31.79], [-17.11, -9.48, 30.55], [-18.92, -5.8, 31.28], [-0.87, 0.18, 30.83], [-3.09, 0.94, 30.91], [-5.61, -1.63, 30.69], [-3.26, 3.2, 31.41], [-18.6, -6.93, 30.19], [-16.3, -7.68, 48.45], [-15.47, -5.75, 47.39], [-13.38, -0.9, 47.67], [-15.83, -3.45, 47.66], [-18.08, -3.05, 47.61], [-16.19, -8.78, 47.3], [-17.77, -5.37, 47.2], [-13.12, -5.35, 46.87], [-15.12, -8.09, 46.24], [-10.55, -7.71, 46.3], [-11.98, -4.44, 46.15], [-14.86, -2.12, 46.0], [-17.36, -1.79, 45.87], [-19.46, -4.25, 45.75], [-12.89, -7.38, 45.48], [-11.48, -5.25, 44.84], [-15.03, -5.9, 44.84], [-16.44, -8.06, 44.1], [-15.87, -3.5, 43.98], [-13.84, -1.06, 43.95], [-18.42, -2.87, 43.93], [-15.41, -5.0, 43.56], [-14.1, -8.44, 43.5], [-11.77, -7.39, 43.25], [-16.53, -5.83, 42.71], [-14.19, -4.77, 42.46], [-12.93, -8.17, 42.4], [-14.57, -2.32, 42.06], [-19.12, -4.1, 42.05], [-17.09, -1.64, 42.0], [-11.85, -5.17, 41.85], [-13.33, -7.28, 41.13], [-16.82, -7.95, 41.12], [-15.33, -5.84, 40.4], [-13.6, -0.97, 40.25], [-15.64, -3.43, 40.2], [-18.05, -2.99, 40.19], [-16.41, -8.84, 39.84], [-17.68, -5.44, 39.78], [-13.05, -5.16, 39.54], [-15.27, -8.05, 38.98], [-10.64, -7.77, 38.73], [-11.9, -4.37, 38.67], [-14.91, -2.17, 38.33], [-17.32, -1.73, 38.32], [-19.36, -4.19, 38.27], [-12.99, -7.37, 38.12], [-11.5, -5.26, 37.4], [-14.98, -5.93, 37.39], [-16.47, -8.04, 36.67], [-15.87, -3.52, 36.52], [-13.84, -1.06, 36.47], [-18.39, -2.84, 36.46], [-15.39, -5.04, 36.11], [-14.12, -8.44, 36.05], [-11.78, -7.38, 35.81], [-16.48, -5.93, 35.22], [-14.21, -4.75, 35.01], [-12.92, -8.18, 34.94], [-14.55, -2.27, 34.62], [-19.14, -4.05, 34.54], [-17.12, -1.64, 34.49], [-11.87, -5.14, 34.42], [-13.32, -7.25, 33.68], [-17.52, -8.28, 32.9], [-15.39, -5.76, 32.92], [-13.37, -0.93, 32.84], [-15.67, -3.37, 32.79], [-18.09, -3.0, 32.52], [-16.39, -8.96, 31.94], [-17.73, -5.41, 32.37], [-13.2, -5.1, 32.15], [-15.15, -7.95, 31.65], [-10.74, -7.88, 31.9], [-12.06, -4.45, 31.13], [-14.8, -2.16, 31.04], [-17.08, -1.69, 30.7], [-19.35, -4.36, 30.65], [-12.82, -7.51, 31.15], [-11.93, -5.54, 29.93]], "largest_force_eV_per_A": 0.023}, "notes_on_the_results": {"warnings": ["Ba₂PCl's bare levels, and so the dipole, are those of its partly filled plane, and may be far from a real surface's. So may the line-up, where the crystals hardly bond.", "The joined cell has rearranged, moving an atom of Cl in Ba₂PCl by 3.6 Å, and another search could end elsewhere."]}, "run_times": ["structure search with the learned potential PET-MAD and D3 (360 atoms): 1,680 s on 16 vCPUs (AMD EPYC).", "r²SCAN+rVV10 potentials and edges of a bulk crystal in our DFT code, 2 runs (4 to 32 atoms): 6 to 19 s each on 16 vCPUs (AMD EPYC, Intel Xeon).", "HSE06 band edges of a bulk crystal in our DFT code (4 atoms): 13 s on 16 vCPUs (Intel Xeon).", "HSE06 band edges of a bulk crystal in our DFT code (32 atoms): 12 s on 60 vCPUs (AMD EPYC).", "r²SCAN+rVV10 relaxation of a slab in our DFT code (360 atoms): 912 s on 60 vCPUs (Intel Xeon).", "r²SCAN+rVV10 single point of a slab in our DFT code (360 atoms): 226 s on 60 vCPUs (Intel Xeon).", "r²SCAN+rVV10 relaxation of a slab in our DFT code, 2 runs (120 to 240 atoms): 186 to 533 s each on 16 vCPUs (Intel Xeon).", "r²SCAN+rVV10 single point of a slab in our DFT code, 2 runs (120 to 240 atoms): 58 to 276 s each on 16 vCPUs (Intel Xeon)."]}